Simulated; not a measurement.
{"formula": "CuNiAsS2", "space_group": "Cmc2_1", "property": "plasma frequency and Fermi velocity", "method": {"name": "r²SCAN", "program": "The DFT code and BoltzTraP2 26.3.1", "known_error": "In our tests on 28 metals, its plasma frequencies missed the measured ones by 13% in the median and were mostly too high, most of all in the magnets Fe and FeSn, at 1.7 and 2.6 times the measured."}, "notes": ["BoltzTraP2 interpolated the bands from 235 irreducible k-points. The sums over the Fermi surface are at 300 K, without spin–orbit coupling. The plasma frequency is Drude's, unscreened. All electrons are taken to have one mean free path λ, which isn't calculated. Correlations that make electrons heavier are left out."], "values": {"plasma_frequency_eV": 1.93, "rms_fermi_velocity_1e5_m_per_s": 2.41, "resistivity_times_mean_free_path_1e-16_ohm_m2": 34.6, "lowest_plasma_frequency_eV": 1.58, "highest_plasma_frequency_eV": 2.25, "resistivity_times_mean_free_path_along_best_axis_1e-16_ohm_m2": 27.4, "resistivity_times_mean_free_path_along_worst_axis_1e-16_ohm_m2": 46.5}, "structure": {"cell": {"a": 3.584, "b": 15.611, "c": 5.718}, "sites": [["Cu", "4a", 0, 0.048, 0], ["Ni", "4a", 0, 0.3249, 0.0105], ["As", "4a", 0, 0.2652, 0.3943], ["S", "4a", 0, 0.0872, 0.6219], ["S", "4a", 0, 0.3793, 0.6434]], "relaxed_in": "r²SCAN", "starting_structure": "a guess, made by putting other elements into another crystal's structure, and relaxing or resizing it with learned potentials"}, "ground_state": {"method": "r²SCAN", "program": "dft", "energy_above_hull_meV_per_atom": 7, "magnetic_order": "none"}, "notes_on_the_results": {"notes": ["The plasma frequency is 2.25 eV along a, 1.90 along c and 1.58 along b, with a root mean square of 1.93. On their own k-mesh, these sums have 0.39 states per eV and atom at the Fermi level.", "The resistivity times λ is 27.4 × 10⁻¹⁶ Ω m² along a, 34.9 along c and 46.5 along b, with a harmonic mean of 34.6."]}, "run_times": {"this_property": ["r²SCAN single point with band energies, 3 runs (10 atoms, 360 k-points): from 16 s (bands at 96 k-points) to 21 s (bands at 320 k-points) on 16 vCPUs (AMD EPYC), summing to 58 s.", "BoltzTraP2, band interpolation and Boltzmann transport, 2 runs (10 atoms, 6 bands): 3 s (96 irreducible k-points) and 4 s (235 irreducible k-points) on 4 vCPUs (AMD EPYC).", "Together these used 16 vCPU-minutes."]}}